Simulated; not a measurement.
{"material": "P4₂/mnm V₈N(210) on P6₃/m Ba₄Ta₂O₉(10-12)", "family": "metals on semiconductors and insulators", "design": {"substrate": "Ba4Ta2O9", "film": "V8N", "fit": 1}, "method": "One abrupt interface between two stoichiometric slabs in vacuum, at 0 K, with the film strained to the substrate. Indices are on the axes of each space group's standard setting. Each crystal was relaxed beforehand in r²SCAN+rVV10 in VASP. The learned potential PET-MAD ranked its faces and endings, and with D3 chose the arrangement, and but for magnetic metals and some other magnets set the film's thinning and inner displacements and each slab's far face, which DFT holds as they are. r²SCAN+rVV10 in our DFT code (PAW, 480 eV, dipole correction) relaxed up to 6 Å on each side of the interface, and the same atoms of each slab alone, for up to three pairs of endings. The values are those of the pair with the highest work of separation less the cost of its two cuts, which is the potential's less what the bare slabs gain in DFT. Band edges are those of the unstrained bulk crystals in HSE06, plus any spin–orbit shift from r²SCAN in VASP, lined up by the atoms' potentials in each slab's middle, and followed to the interface along any field there.", "check_against_measurements": {"summary": "The barriers were compared with published measurements on 249 pairs, whatever face was measured and with a pair's two barriers related by its measured gap, and were 0.45 eV off for electrons and 0.53 for holes (root mean square), with the largest misses on wide gaps. Their differences between two substrates under one metal beat predicting none, though for electrons only narrowly without the gaps of over 5 eV, but those between two metals on one substrate didn't: they were 0.44 eV off against 0.38, though 70% of those measured at 0.2 eV or more had the right sign. The works were compared with those of 62 pairs, mostly from liquid drops on ceramics or glass and then raised by 28% (the median by which the solid metals' calculated surface energies exceed their liquids' measured surface tensions), and were 0.76 J/m² too high on average, most of all on nitrides, SiC and diamond, and their differences were worse than predicting none (1.04 against 0.54 J/m²). The dipole is unchecked. Where two metals' barriers were calculated to differ by 0.65 eV or more, the measured difference was typically a third of that, so a ranking of metals is the calculation's, and may not hold in real contacts. The 25 electron barriers that were calculated at 0.6 eV or less, with 1.5 eV or more for holes, were 0.5 eV too low on average. About a fifth of the library was added after this comparison: most of its magnets, ordered alloys and semimetals, every crystal of over 24 atoms, and those with Pr, Nd or a noble gas. Eleven electron barriers with those metals, seven of them Cr's, were then 0.77 eV off, or 0.43 without Cr on BN, which was 2.2 eV too low. Three more were stopped unfinished.", "properties": {"electron barrier": {"bar": "missed, with an error in a change of substrate of 0.63 eV, against a bar of 0.40 and 1.31 for predicting no change", "least_change_taken_as_resolved": "0.65 eV"}, "hole barrier": {"bar": "missed, with an error in a change of substrate of 0.80 eV, against a bar of 0.40 and 1.71 for predicting no change", "least_change_taken_as_resolved": "0.8 eV"}}, "failed": {"a barrier's change between two metals on one substrate": "an error of 0.44 eV, against a bar of 0.40 and 0.38 for predicting no change", "work of separation": "an error in a change of 1.04 J/m², against a bar of 0.45 and 0.54 for predicting no change"}}, "known_limit": "Against measurements of liquid metals on crystals with a gap, this method's works of separation did worse than predicting no change. They are those of ideal, clean faces, and can be many times the measured ones, above all on diamond, SiC and nitrides.", "warnings": ["Only those faces of Ba₄Ta₂O₉ that have small cells were tried, so it may have one of lower energy.", "Nothing tests how far the two crystals would react in time, or whether this interface could be grown. Other faces, endings or oxygen contents can give very different values."], "caution": "Some of these results are doubtful; see the notes after them.", "substrate": {"formula": "Ba4Ta2O9", "space_group": "P6_3/m", "lattice_lengths_A": [6.069, 6.069, 16.417], "face": "(10-12)", "cells_in_the_ending": 1, "outer_planes_before_relaxing": "O, BaO at 0.7 Å, BaO₂ at 1.1 Å, Ta at 1.4 Å (the cut goes through a plane of Ba₃O₃, and leaves it partly filled, with BaO)", "on_the_relaxed_bare_face": "each element's outermost atom lies at a depth of 0.0 Å for O, 0.4 Å for Ba and 1.0 Å for Ta", "hse06_gap_eV": 5.6, "r2scan_rvv10_gap_without_spin_orbit_coupling_eV": 4.56, "spin_orbit_coupling_included": true, "bare_ionisation_energy_eV": 5.68, "bare_electron_affinity_eV": 0.08}, "film": {"formula": "V8N", "space_group": "P4_2/mnm", "lattice_lengths_A": [8.673, 8.673, 2.954], "face": "(210)", "cells_in_the_ending": 1, "outer_planes_before_relaxing": "V₂, V₃ at 0.8 Å, V₂N at 1.4 Å, V₃ at 1.9 Å (the cut goes through a plane of V₄, and leaves it partly filled, with V₂)", "on_the_relaxed_bare_face": "each element's outermost atom lies at a depth of 0.0 Å for V and 1.1 Å for N", "note": "The lattice lengths are the unstrained crystal's, and the bare levels the strained film's.", "bare_work_function_eV": 4.1}, "fit": "2 cells of V₈N(210) on 1 of Ba₄Ta₂O₉(10-12), with [001] along [1-210], in 118.3 Å² and 258 atoms; the film is strained by +2.7% and +0.5% in the plane and −1.4% along its normal", "values": {"electron_barrier_eV": 1.72, "hole_barrier_eV": 3.88, "work_of_separation_J_per_m2": 1.56, "shortest_distance_across_A": 1.86, "interface_dipole_eV": 2.3}, "standard_errors": {"work_of_separation_J_per_m2": 0.03, "electron_barrier_eV": 0.12, "hole_barrier_eV": 0.12, "interface_dipole_eV": 0.01, "shortest_distance_across_A": 0.01}, "definitions": {"electron_barrier_eV": "The substrate's conduction edge less the Fermi level.", "hole_barrier_eV": "The Fermi level less the substrate's valence edge.", "work_of_separation_J_per_m2": "The energy to part the interface into two relaxed slabs, with the film still strained.", "shortest_distance_across_A": "The shortest distance between an atom of the substrate and one of the film.", "interface_dipole_eV": "How far joining raises the film's levels against the substrate's, from where a common vacuum level puts them.", "standard_errors": "Rough allowances for tied endings, a field in a slab, charge in r²SCAN's bands or a semimetal's gap on the k-mesh. They aren't statistical, and leave out the method's own error."}, "search": ["the learned potential PET-MAD, with D3's dispersion, relaxed 48 placings of 3 pairs of endings, and has a work of separation of 1.58 J/m² for this one", "Ba₄Ta₂O₉ ends, before relaxing and in one cell of its face, in O, BaO at 0.7 Å, BaO₂ at 1.1 Å, Ta at 1.4 Å (the cut goes through a plane of Ba₃O₃, and leaves it partly filled, with BaO)", "V₈N ends, before relaxing and in one cell of its face, in V₂, V₃ at 0.8 Å, V₂N at 1.4 Å, V₃ at 1.9 Å (the cut goes through a plane of V₄, and leaves it partly filled, with V₂)"], "other_endings": ["in the same DFT with V₈N ending in V₄, N at 0.6 Å, V₄ at 1.1 Å, V₃ at 2.0 Å, which ranks 0.09 J/m² behind: electron barrier 1.49 eV, hole barrier 4.11 eV, dipole +2.28 eV and work of separation 1.50 J/m², with a bare work function of 3.85 eV for V₈N and V–O nearest across (its joined cell's furthest atom, of Ba, moved 1.38 Å; less sure, for a field in a slab, a rearranged joined cell and a rearranged bare slab)", "in the same DFT with V₈N ending in V₂, N at 0.4 Å, V₄ at 0.9 Å, V₃ at 1.8 Å (the cut goes through a plane of V₄, and leaves it partly filled, with V₂), which ranks 0.10 J/m² behind: electron barrier 1.26 eV, hole barrier 4.34 eV, dipole +2.74 eV and work of separation 1.47 J/m², with a bare work function of 4.09 eV for V₈N and V–O nearest across (its joined cell's furthest atom, of Ba, moved 1.73 Å; less sure, for a field in a slab, a rearranged joined cell and a rearranged bare slab)", "another pair of endings ties with the first, in this ranking or in the potential's alone, so its values could have come first"], "bonding": "shortest distance across 1.86 Å (V–O, the film's atom first); contacts within 1.17 times their covalent radii and 0.7 Å of both atoms' shortest: V–O 5.9 per nm² at 1.86–2.15 Å, V–Ba 8.5 per nm² at 3.07–4.18 Å, V–Ta 0.8 per nm² at 3.65 Å", "structure": {"cell_A": [[6.069, 0.0, 0.0], [0.0, 19.495, 0.0], [0.0, 0.0, 48.0]], "symbols": "O O Ba O O Ba Ta O O O Ba O O Ta Ba Ba Ta O O Ba O O O O Ta Ba O O O Ba Ba O O O Ba Ta O O O O Ba O O Ta Ba Ba Ta O O Ba O O O O Ta Ba O O O Ba Ba O O O Ba Ta O O O O Ba O O Ta Ba Ba Ta O O Ba O O O O Ta Ba O O O Ba Ba O O O Ba Ta O O O O Ba O O Ta Ba Ba Ta O O Ba O O O O Ta Ba O O O Ba Ba O O O Ba Ta O O O O Ba O O Ta Ba Ba Ta O O Ba O O O Ta Ba O O Ba O O V V N V V V V V V V V N V V V V V V V V N V V V V V V V V N V V V V V V V V N V V V V V V V V N V V V V V V V V N V V V V V V V V N V V V V V V V V N V V V V V V V V N V V V V V V V V N V V V V V V V V N V V V V V V", "substrate_atoms": 150, "positions_from_the_learned_potential_A": [[4.5, 13.93, 7.01], [1.43, 13.9, 7.25], [5.96, 11.85, 7.38], [3.03, 11.54, 7.72], [2.52, 4.77, 7.62], [0.05, 4.12, 7.88], [3.05, 13.55, 8.08], [3.1, 15.15, 9.2], [4.85, 10.04, 9.28], [4.56, 12.77, 9.49], [6.07, 14.87, 9.17], [4.73, 5.74, 9.31], [4.27, 3.0, 9.42], [3.06, 4.82, 9.38], [0.12, 7.96, 9.38], [3.03, 17.58, 9.52], [3.23, 10.99, 9.65], [1.83, 12.61, 9.74], [1.95, 9.63, 9.98], [0.11, 0.89, 10.26], [1.55, 3.26, 9.74], [1.85, 6.12, 10.04], [2.66, 0.63, 10.1], [0.98, 17.02, 10.74], [3.06, 2.31, 10.95], [0.12, 11.46, 11.31], [3.6, 11.31, 11.5], [3.34, 4.32, 11.51], [4.39, 17.19, 11.53], [0.03, 4.68, 11.71], [3.09, 14.11, 11.68], [4.57, 1.75, 11.94], [5.83, 14.66, 11.89], [5.71, 7.68, 11.96], [3.02, 7.46, 11.97], [6.04, 16.65, 12.33], [1.68, 2.21, 12.27], [0.42, 18.24, 13.29], [1.21, 12.79, 13.42], [1.46, 15.67, 13.59], [3.03, 17.97, 13.59], [1.63, 8.8, 13.77], [1.17, 6.05, 13.78], [0.0, 7.84, 13.83], [3.03, 10.99, 13.9], [0.0, 1.24, 13.9], [6.07, 14.14, 13.96], [4.9, 15.94, 14.01], [4.44, 13.18, 14.03], [3.03, 4.02, 14.2], [4.61, 6.32, 14.21], [4.85, 9.19, 14.37], [5.65, 3.74, 14.51], [4.25, 0.06, 15.33], [0.0, 5.34, 15.44], [3.03, 14.71, 15.68], [0.42, 14.32, 15.8], [0.29, 7.41, 15.91], [1.4, 0.45, 15.94], [3.03, 7.53, 16.11], [-0.0, 17.28, 16.11], [1.63, 4.88, 16.28], [2.74, 17.41, 16.31], [2.62, 10.5, 16.42], [6.07, 10.11, 16.54], [3.03, 19.48, 16.78], [4.85, 5.26, 16.89], [3.45, 1.58, 17.71], [4.25, 15.63, 17.85], [4.49, 18.5, 18.01], [0.0, 1.31, 18.02], [4.66, 11.64, 18.19], [4.2, 8.88, 18.21], [3.03, 10.68, 18.26], [-0.0, 13.83, 18.32], [3.03, 4.08, 18.32], [3.03, 16.98, 18.39], [1.87, 18.77, 18.44], [1.4, 16.02, 18.45], [6.07, 6.85, 18.63], [1.58, 9.15, 18.63], [1.82, 12.02, 18.8], [2.62, 6.58, 18.93], [1.21, 2.89, 19.76], [3.03, 8.17, 19.86], [0.0, 17.54, 20.1], [3.45, 17.15, 20.23], [3.32, 10.24, 20.34], [4.44, 3.28, 20.37], [-0.0, 10.37, 20.54], [3.03, 0.62, 20.54], [4.66, 7.71, 20.71], [5.78, 0.75, 20.73], [5.65, 13.34, 20.85], [3.03, 12.94, 20.97], [6.07, 2.82, 21.21], [1.82, 8.1, 21.31], [0.42, 4.41, 22.14], [1.21, 18.46, 22.27], [1.46, 1.84, 22.44], [3.03, 4.14, 22.44], [1.63, 14.47, 22.62], [1.17, 11.71, 22.64], [0.0, 13.51, 22.69], [3.03, 16.66, 22.75], [-0.0, 6.91, 22.75], [6.07, 0.32, 22.81], [4.9, 2.11, 22.86], [4.44, 18.85, 22.88], [3.03, 9.69, 23.05], [4.61, 11.99, 23.06], [4.85, 14.86, 23.23], [5.65, 9.41, 23.36], [4.14, 5.82, 24.11], [0.0, 11.0, 24.29], [3.02, 0.83, 24.5], [0.4, 0.45, 24.65], [0.29, 13.1, 24.76], [1.36, 6.3, 24.95], [3.06, 13.15, 24.98], [0.01, 3.49, 24.85], [1.62, 10.59, 25.2], [2.78, 3.7, 25.08], [2.35, 16.94, 25.45], [0.01, 15.82, 25.2], [3.05, 5.8, 25.64], [4.87, 10.95, 25.76], [3.61, 7.43, 26.41], [4.38, 1.97, 26.5], [4.51, 4.77, 26.84], [0.02, 6.93, 27.07], [4.67, 17.46, 26.87], [4.25, 14.82, 27.08], [3.01, 16.62, 27.16], [0.01, 0.14, 27.14], [3.1, 9.8, 27.13], [3.05, 3.2, 27.06], [1.92, 4.94, 27.26], [1.46, 2.21, 26.95], [0.1, 12.39, 27.69], [1.78, 14.95, 27.25], [1.98, 17.91, 28.22], [2.88, 12.42, 27.6], [3.12, 13.92, 28.7], [0.04, 3.7, 28.69], [3.38, 2.85, 28.97], [3.28, 15.92, 29.26], [6.04, 16.06, 28.61], [4.84, 13.91, 29.67], [1.49, 14.05, 29.79], [3.24, 8.25, 40.93], [3.24, 17.96, 40.99], [1.73, 9.58, 40.96], [3.24, 1.05, 40.33], [3.25, 10.72, 40.29], [1.73, 6.19, 40.22], [1.73, 16.03, 40.07], [3.24, 13.38, 39.63], [3.24, 4.28, 39.4], [1.73, 18.83, 39.32], [1.73, 8.93, 39.04], [3.24, 15.19, 39.04], [1.72, 2.3, 38.86], [1.73, 11.88, 38.42], [3.25, 6.99, 38.4], [3.24, 17.06, 38.3], [1.72, 14.83, 37.69], [1.73, 5.03, 37.58], [3.24, 0.4, 37.45], [3.25, 10.01, 37.41], [1.72, 1.7, 37.04], [3.24, 12.87, 36.65], [3.24, 3.0, 36.62], [1.73, 17.8, 36.47], [1.73, 7.97, 36.4], [3.24, 5.7, 35.74], [3.24, 15.87, 35.65], [1.73, 11.01, 35.64], [1.73, 1.09, 35.23], [3.24, 7.52, 35.13], [1.72, 13.95, 35.0], [1.74, 4.07, 34.62], [3.25, 18.7, 34.62], [3.24, 9.35, 34.56], [1.73, 7.08, 33.83], [1.73, 16.73, 33.79], [3.22, 12.06, 33.64], [3.27, 2.22, 33.63], [1.71, 13.32, 33.16], [3.25, 5.14, 32.79], [3.24, 14.7, 32.87], [1.72, 10.04, 32.74], [1.82, 0.24, 32.59], [3.28, 17.52, 32.03], [3.23, 8.07, 31.91], [1.82, 3.25, 31.89], [1.69, 12.87, 31.31], [3.21, 19.36, 31.17], [1.73, 6.19, 31.13], [1.97, 15.71, 30.91], [3.19, 10.86, 30.91], [3.32, 1.76, 30.46], [1.8, 18.55, 30.09], [1.66, 8.92, 30.22], [0.21, 8.25, 40.93], [0.21, 17.96, 40.99], [4.76, 9.58, 40.96], [0.2, 1.05, 40.33], [0.21, 10.72, 40.29], [4.76, 6.19, 40.22], [4.76, 16.03, 40.07], [0.21, 13.38, 39.63], [0.21, 4.28, 39.4], [4.76, 18.83, 39.32], [4.76, 8.93, 39.04], [0.21, 15.19, 39.04], [4.76, 2.3, 38.86], [4.76, 11.88, 38.42], [0.21, 6.99, 38.4], [0.21, 17.06, 38.3], [4.76, 14.83, 37.69], [4.76, 5.03, 37.58], [0.21, 0.4, 37.45], [0.21, 10.01, 37.41], [4.76, 1.7, 37.04], [0.21, 12.87, 36.65], [0.21, 3.0, 36.62], [4.76, 17.8, 36.47], [4.76, 7.97, 36.4], [0.21, 5.7, 35.74], [0.21, 15.87, 35.65], [4.76, 11.01, 35.64], [4.77, 1.08, 35.23], [0.21, 7.51, 35.13], [4.75, 13.95, 35.01], [4.76, 4.07, 34.63], [0.23, 18.68, 34.62], [0.2, 9.35, 34.57], [4.75, 7.08, 33.83], [4.77, 16.74, 33.8], [0.18, 12.06, 33.64], [0.24, 2.24, 33.64], [4.73, 13.32, 33.15], [0.22, 5.14, 32.74], [0.19, 14.67, 32.91], [4.73, 10.04, 32.74], [4.78, 0.19, 32.61], [0.24, 17.29, 31.95], [0.2, 8.06, 31.92], [4.74, 3.24, 31.91], [4.71, 12.83, 31.27], [0.4, 19.13, 31.37], [4.76, 6.22, 31.14], [4.44, 15.63, 30.99], [0.19, 10.81, 30.99], [0.28, 1.53, 30.99], [4.89, 18.91, 30.38], [4.77, 8.94, 30.22]], "relaxed_positions_A": [[4.5, 13.93, 7.01], [1.43, 13.9, 7.25], [5.96, 11.85, 7.38], [3.03, 11.54, 7.72], [2.52, 4.77, 7.62], [0.05, 4.12, 7.88], [3.05, 13.55, 8.08], [3.1, 15.15, 9.2], [4.85, 10.04, 9.28], [4.56, 12.77, 9.49], [6.07, 14.87, 9.17], [4.73, 5.74, 9.31], [4.27, 3.0, 9.42], [3.06, 4.82, 9.38], [0.12, 7.96, 9.38], [3.03, 17.58, 9.52], [3.23, 10.99, 9.65], [1.83, 12.61, 9.74], [1.95, 9.63, 9.98], [0.11, 0.89, 10.26], [1.55, 3.26, 9.74], [1.85, 6.12, 10.04], [2.66, 0.63, 10.1], [0.98, 17.02, 10.74], [3.06, 2.31, 10.95], [0.12, 11.46, 11.31], [3.6, 11.31, 11.5], [3.34, 4.32, 11.51], [4.39, 17.19, 11.53], [0.03, 4.68, 11.71], [3.09, 14.11, 11.68], [4.57, 1.75, 11.94], [5.83, 14.66, 11.89], [5.71, 7.68, 11.96], [3.02, 7.46, 11.97], [6.04, 16.65, 12.33], [1.68, 2.21, 12.27], [0.42, 18.24, 13.29], [1.21, 12.79, 13.42], [1.46, 15.67, 13.59], [3.03, 17.97, 13.59], [1.63, 8.8, 13.77], [1.17, 6.05, 13.78], [0.0, 7.84, 13.83], [3.03, 10.99, 13.9], [0.0, 1.24, 13.9], [6.07, 14.14, 13.96], [4.9, 15.94, 14.01], [4.44, 13.18, 14.03], [3.03, 4.02, 14.2], [4.61, 6.32, 14.21], [4.85, 9.19, 14.37], [5.65, 3.74, 14.51], [4.25, 0.06, 15.33], [0.0, 5.34, 15.44], [3.03, 14.71, 15.68], [0.42, 14.32, 15.8], [0.29, 7.41, 15.91], [1.4, 0.45, 15.94], [3.03, 7.53, 16.11], [0.0, 17.28, 16.11], [1.63, 4.88, 16.28], [2.74, 17.41, 16.31], [2.62, 10.5, 16.42], [6.07, 10.11, 16.54], [3.03, 19.48, 16.78], [4.85, 5.26, 16.89], [3.45, 1.58, 17.71], [4.25, 15.63, 17.85], [4.49, 18.5, 18.01], [0.0, 1.31, 18.02], [4.66, 11.64, 18.19], [4.2, 8.88, 18.21], [3.03, 10.68, 18.26], [0.0, 13.83, 18.32], [3.03, 4.08, 18.32], [3.03, 16.98, 18.39], [1.87, 18.77, 18.44], [1.4, 16.02, 18.45], [6.07, 6.85, 18.63], [1.58, 9.15, 18.63], [1.82, 12.02, 18.8], [2.62, 6.58, 18.93], [1.21, 2.89, 19.76], [3.03, 8.17, 19.86], [0.0, 17.54, 20.1], [3.45, 17.15, 20.23], [3.32, 10.24, 20.34], [4.44, 3.28, 20.37], [0.0, 10.37, 20.54], [3.03, 0.62, 20.54], [4.66, 7.71, 20.71], [5.78, 0.75, 20.73], [5.65, 13.34, 20.85], [3.03, 12.94, 20.97], [6.07, 2.82, 21.21], [1.82, 8.1, 21.31], [0.42, 4.41, 22.14], [1.21, 18.46, 22.27], [1.46, 1.84, 22.44], [3.03, 4.14, 22.44], [1.63, 14.47, 22.62], [1.17, 11.71, 22.64], [0.0, 13.51, 22.69], [3.03, 16.66, 22.75], [0.0, 6.91, 22.75], [6.07, 0.32, 22.81], [4.9, 2.11, 22.86], [4.44, 18.85, 22.88], [3.03, 9.69, 23.05], [4.61, 11.99, 23.06], [4.85, 14.86, 23.23], [5.65, 9.41, 23.36], [4.16, 5.82, 24.1], [-0.0, 11.0, 24.29], [3.03, 0.85, 24.53], [0.41, 0.46, 24.63], [0.29, 13.09, 24.76], [1.36, 6.27, 24.9], [3.07, 13.14, 24.99], [0.02, 3.48, 24.87], [1.61, 10.57, 25.2], [2.81, 3.67, 25.04], [2.37, 16.98, 25.48], [0.02, 15.81, 25.26], [3.05, 5.78, 25.62], [4.82, 10.95, 25.71], [3.58, 7.41, 26.4], [4.42, 1.98, 26.51], [4.5, 4.76, 26.83], [0.0, 6.89, 27.03], [4.7, 17.4, 26.96], [4.23, 14.8, 27.06], [3.01, 16.57, 27.19], [0.03, 0.06, 27.11], [3.1, 9.79, 27.22], [3.05, 3.18, 27.06], [1.89, 4.89, 27.2], [1.5, 2.15, 26.89], [0.11, 12.37, 27.56], [1.74, 14.99, 27.27], [1.99, 17.89, 28.29], [2.82, 12.41, 27.55], [3.12, 13.84, 28.72], [0.01, 3.57, 28.65], [3.33, 2.84, 28.97], [3.32, 15.84, 29.29], [6.01, 15.94, 28.76], [4.89, 13.57, 29.46], [1.48, 14.02, 29.78], [3.19, 8.32, 40.97], [3.19, 18.03, 41.03], [1.68, 9.66, 40.99], [3.19, 1.12, 40.36], [3.2, 10.79, 40.32], [1.68, 6.26, 40.25], [1.68, 16.1, 40.1], [3.19, 13.45, 39.66], [3.19, 4.35, 39.43], [1.68, 18.91, 39.35], [1.68, 9.0, 39.07], [3.19, 15.26, 39.08], [1.67, 2.37, 38.89], [1.68, 11.95, 38.46], [3.2, 7.06, 38.43], [3.19, 17.13, 38.33], [1.67, 14.9, 37.72], [1.68, 5.1, 37.61], [3.19, 0.47, 37.48], [3.2, 10.08, 37.44], [1.67, 1.77, 37.07], [3.19, 12.94, 36.68], [3.19, 3.07, 36.65], [1.68, 17.87, 36.5], [1.68, 8.04, 36.43], [3.19, 5.77, 35.77], [3.19, 15.94, 35.68], [1.68, 11.08, 35.67], [1.69, 1.16, 35.26], [3.19, 7.59, 35.16], [1.67, 14.02, 35.02], [1.68, 4.11, 34.63], [3.21, 18.76, 34.68], [3.19, 9.42, 34.59], [1.67, 7.14, 33.87], [1.68, 16.78, 33.86], [3.19, 12.13, 33.63], [3.21, 2.27, 33.65], [1.66, 13.4, 33.17], [3.19, 5.15, 32.85], [3.19, 14.77, 32.9], [1.66, 10.1, 32.73], [1.77, 0.29, 32.63], [3.22, 17.59, 32.1], [3.18, 8.13, 31.96], [1.72, 3.28, 31.89], [1.72, 12.92, 31.31], [3.18, 19.38, 31.19], [1.69, 6.25, 31.27], [1.95, 15.78, 30.93], [3.16, 10.91, 30.9], [3.23, 1.76, 30.48], [1.71, 18.65, 30.08], [1.64, 8.94, 30.28], [0.16, 8.32, 40.97], [0.16, 18.03, 41.03], [4.71, 9.66, 40.99], [0.15, 1.12, 40.36], [0.16, 10.79, 40.32], [4.71, 6.26, 40.25], [4.71, 16.1, 40.1], [0.16, 13.45, 39.66], [0.16, 4.35, 39.43], [4.71, 18.91, 39.35], [4.71, 9.0, 39.07], [0.16, 15.26, 39.08], [4.71, 2.37, 38.89], [4.71, 11.95, 38.46], [0.16, 7.06, 38.43], [0.16, 17.13, 38.33], [4.71, 14.9, 37.72], [4.71, 5.1, 37.61], [0.16, 0.47, 37.48], [0.16, 10.08, 37.44], [4.71, 1.77, 37.07], [0.16, 12.94, 36.68], [0.16, 3.07, 36.65], [4.71, 17.87, 36.5], [4.71, 8.04, 36.43], [0.16, 5.77, 35.77], [0.16, 15.94, 35.68], [4.71, 11.08, 35.67], [4.72, 1.16, 35.26], [0.16, 7.59, 35.17], [4.71, 14.02, 35.01], [4.72, 4.11, 34.63], [0.18, 18.73, 34.7], [0.16, 9.42, 34.58], [4.71, 7.14, 33.88], [4.73, 16.79, 33.87], [0.13, 12.14, 33.62], [0.18, 2.28, 33.66], [4.7, 13.41, 33.12], [0.16, 5.16, 32.82], [0.14, 14.76, 32.91], [4.7, 10.1, 32.74], [4.73, 0.3, 32.65], [0.23, 17.36, 32.03], [0.15, 8.14, 31.95], [4.7, 3.32, 31.9], [4.62, 12.87, 31.22], [0.32, 19.18, 31.44], [4.67, 6.25, 31.29], [4.37, 15.99, 31.08], [0.14, 10.83, 30.92], [0.2, 1.54, 30.95], [4.88, 18.94, 30.38], [4.71, 8.97, 30.28]], "largest_force_eV_per_A": 0.075}, "notes_on_the_results": {"warnings": ["The slab of Ba₄Ta₂O₉ carries a field, by which its levels are put 0.31 eV lower at the interface than in its middle. The values are less sure for that.", "Ba₄Ta₂O₉'s bare levels, and so the dipole, are those of its partly filled plane, and may be far from a real surface's. So may the line-up, where the crystals hardly bond.", "Alone, the slab of Ba₄Ta₂O₉ has rearranged, moving an atom of Ba by 1.3 Å. Its bare levels are that slab's, and the work is measured against it."]}, "run_times": ["structure search with the learned potential PET-MAD and D3 (258 atoms): 1,180 s on 16 vCPUs (AMD EPYC).", "r²SCAN+rVV10 potentials and edges of a bulk crystal in our DFT code (30 atoms): 9 s on 16 vCPUs (AMD EPYC).", "HSE06 band edges of a bulk crystal in our DFT code (30 atoms): 21 s on 60 vCPUs (AMD EPYC).", "r²SCAN+rVV10 relaxation of a slab in our DFT code, 4 runs (258 atoms): 1,140 to 4,020 s each on 60 vCPUs (Intel Xeon).", "r²SCAN+rVV10 single point of a slab in our DFT code, 3 runs (258 atoms): 615 to 676 s each on 60 vCPUs (Intel Xeon).", "r²SCAN+rVV10 relaxation of a slab in our DFT code, 4 runs (108 to 150 atoms): 256 to 421 s each on 16 vCPUs (AMD EPYC).", "r²SCAN+rVV10 single point of a slab in our DFT code, 4 runs (108 to 150 atoms): 204 to 429 s each on 16 vCPUs (Intel Xeon)."]}